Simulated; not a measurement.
{"formula": "Cu6CmO8Cl", "space_group": "Fm-3m", "property": "magnetic ground state among collinear orders", "method": {"name": "r²SCAN", "program": "dft", "known_error": "On compounds of Ce, Yb and the actinides in our tests, it told rightly whether a magnet has a net moment or is an antiferromagnet in 29 of 41, and gave moments to 30 of 43 that have no magnetic order."}, "notes": ["The moments are spins alone, and a site's is that within a sphere whose radius is about 0.4 of its atom's shortest bond.", "The values with spin–orbit coupling rest on a further run, with no atom moved and the spins started along c. All the others leave it out.", "The polarisation is averaged over about 0.1 eV.", "Nearly all the compounds of Cm from which the hull is built are copies of like elements' compounds, so a missing competing phase is likelier than usual.", "The fillings of the 5f orbitals in these states weren't compared, so some of the difference between them may not be a coupling of the spins.", "Without a U, r²SCAN can turn an insulating oxide or halide with moments into a metal.", "r²SCAN can give a metal moments that are too large, or that the real one lacks, and can choose the wrong order."], "caution": "Some of these results are doubtful; see the notes after them.", "values": {"magnetic_order": "ferrimagnetic", "kind_of_order_is_decided_in_this_method": false, "net_moment_μB_per_formula_unit": 7.0, "magnetisation_T": 0.41, "site_moments_μB": {"Cu": [0.4, -0.53], "Cm": 5.99}, "spin_polarisation_at_fermi_level_percent": 89, "with_spin_orbit": {"sizes_of_spin_moments_μB": {"Cu": {"from": 0.41, "to": 0.53}, "Cm": 5.74}, "net_spin_moment_μB_per_formula_unit": 6.82}, "without_it_on_the_same_k_points": {"sizes_of_spin_moments_μB": {"Cu": {"from": 0.4, "to": 0.53}, "Cm": 5.99}, "net_spin_moment_μB_per_formula_unit": 7.0}, "list_of_orders": [{"order": "spins opposed in 2/3 of the Cu–Cu pairs at 3.27 Å and 2/3 of the Cm–Cu pairs at 3.27 Å", "energy_meV_per_magnetic_atom": -48}, {"order": "the ground state's order (spins opposed in 2/3 of the Cu–Cu pairs at 3.27 Å and 1/3 of the Cm–Cu pairs at 3.27 Å)", "energy_meV_per_magnetic_atom": -43}, {"order": "parallel spins on Cu and Cm with the smaller Cu opposed", "energy_meV_per_magnetic_atom": -22}, {"order": "parallel spins (0.2 μB on Cu)", "energy_meV_per_magnetic_atom": 0}]}, "structure": {"cell": {"a": 9.253}, "sites": [["Cu", "24d", 0, 0.25, 0.25], ["Cm", "4a", 0, 0, 0], ["Cl", "4b", 0.5, 0.5, 0.5], ["O", "32f", 0.1452, 0.1452, 0.1452]], "relaxed_in": "r²SCAN", "starting_structure": "a guess, made by putting other elements into another crystal's structure, with its cell estimated from like compounds, by learned potentials and a fit to DFT's volumes"}, "ground_state": {"method": "r²SCAN", "program": "dft", "energy_above_hull_meV_per_atom": 0}, "notes_on_the_results": {"notes": ["By their coarse meshes of k-points, the list's energies can be several meV off.", "The magnetic order is undecided, since the lowest states are too close to rank with confidence. One of them has a net moment of 5.3 μB per formula unit, and the values are for another. Spins are opposed in all of the Cm–Cu pairs at 3.27 Å and in none of the Cu–Cu pairs at 4.63 Å.", "This is the lowest state found from 23 collinear starts. The list's distances and energies, per magnetic atom, are from rougher runs with fewer k-points, on the structure relaxed from parallel spins. With the two compared states relaxed and with the full k-points, this state lies 23 meV per magnetic atom below the state whose large Cu and Cm spins are parallel. The order that is lowest in the list has no final run to set against this one, so the pattern of the opposed spins is in doubt. The list leaves out further states, from −21 up. The atoms that count as magnetic here are 1/3 of the Cu and all of the Cm.", "In its magnetic order, a distortion strains the crystal by up to 0.3% and shifts atoms by up to 0.02 Å, which is averaged out in the structure that is given. Before that averaging, 2/3 of Cu has 4 O at 1.91 Å and 1/3 has 4 O at 1.94 Å.", "The minority spin has a gap of 0.25 eV, with the Fermi level within 0.05 eV of its lower edge."]}}